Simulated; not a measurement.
{"formula": "Ca2WN3", "space_group": "P-1", "property": "lattice thermal conductivity", "of": {"temperature_K": 300}, "method": {"name": "the phonons' Boltzmann equation with three-phonon, four-phonon and isotope scattering, and wave-like tunnelling between branches, on forces from r²SCAN", "program": "The DFT code, phono3py 4.13 and FourPhonon 1.3, with our own scripts for the force constants", "known_error": "In our test of r²SCAN near 300 K on 44 crystals that are bonded in three dimensions, it lay typically 13% above single crystals' measured values and 50% above polycrystals', and one in ten was off by a factor of 2."}, "notes": ["The crystal is taken as perfectly ordered, and any mixing of its elements on one kind of site, as in a solid solution, would usually lower the conductivity, and greatly if their masses differ widely.", "The conductivity is a mean over directions, for the perfect lattice as it is at 0 K, whether or not that survives to this temperature.", "The force constants were fitted to the forces in 142 randomly displaced supercells, with Born charges found by perturbation theory with r²SCAN.", "The strongest bonds set the cubic forces' share, which says little of a loosely held atom.", "The carriers' medians are weighted by the heat that each mode carries, and that of the free path needn't be the product of the other two. These medians follow whichever modes still carry the heat, so more scattering can raise them.", "Branches are counted from the lowest at each wavevector.", "The phonons' mesh has 729 wavevectors, and a listed mode's share of the heat is that of all its equivalent wavevectors together. The modes nearest Γ also stand for the longer waves that the mesh misses, so their shares, and those of the lowest frequencies, depend on the mesh.", "Tunnelling between branches is in the conductivity, and is left out of the shares of the heat and of the medians.", "An element's sites are numbered in the order in which the structure lists them.", "Wavevectors q are in the reciprocal axes of the conventional cell.", "The values leave out spin–orbit coupling.", "The remaining notes are on the crystal's structure and ground state.", "The gap in r²SCAN is typically 20 to 30% too narrow, by our tests."], "values": {"conductivity_W_per_m_K": 3.1, "conductivity_by_axis_W_per_m_K": {"a": 2.7, "b": 3.5, "c": 3.0}, "principal_conductivities_W_per_m_K": [2.6, 3.0, 3.9], "isotopically_pure_conductivity_W_per_m_K": 3.2, "conductivity_in_100_nm_grains_W_per_m_K": 2.4, "conductivity_by_axis_within_one_100_nm_grain_W_per_m_K": {"a": 2.1, "b": 2.6, "c": 2.4}, "frequency_below_which_heat_is_carried_in_100_nm_grains_cm-1": {"50%": 67, "90%": 257}, "percent_of_heat_by_the_lowest_three_branches_in_100_nm_grains": 68, "lattice_thermal_diffusivity_mm2_per_s": 1.5, "isochoric_heat_capacity_MJ_per_m3_K": 2.15, "heat_carriers": {"median_free_path_nm": 19, "median_speed_km_per_s": 2.7, "median_lifetime_ps": 6.1, "percent_of_heat_capacity_that_carries_half_the_heat": 0.93}, "frequency_below_which_heat_is_carried_cm-1": {"50%": 54, "90%": 211}, "percent_of_heat_by_frequency_cm-1": {"0 to 50": 45, "50 to 100": 32, "100 to 150": 8, "150 to 200": 4, "200 to 250": 3, "250 to 300": 2, "300 to 350": 1, "over 350": 4}, "percent_of_heat_by_branch": {"1": 19, "2": 30, "3": 27, "4": 4, "5": 3, "6": 2, "7 to 36": 16}, "modes_that_carry_the_most_heat": [{"branch": 3, "at": "q = (0, 1/9, 0)", "equivalent_wavevectors": 2, "frequency_cm-1": 42, "speed_km_per_s": 5.7, "lifetime_ps": 22, "percent_of_heat": 3.1}, {"branch": 3, "at": "q = (1/9, 0, 0)", "equivalent_wavevectors": 2, "frequency_cm-1": 39, "speed_km_per_s": 5.2, "lifetime_ps": 20, "percent_of_heat": 2.3}, {"branch": 3, "at": "q = (1/9, 0, 1/9)", "equivalent_wavevectors": 2, "frequency_cm-1": 42, "speed_km_per_s": 4.8, "lifetime_ps": 24, "percent_of_heat": 2.2}, {"branch": 2, "at": "q = (0, 1/9, 0)", "equivalent_wavevectors": 2, "frequency_cm-1": 21, "speed_km_per_s": 3.0, "lifetime_ps": 56, "percent_of_heat": 2.2}, {"branch": 3, "at": "q = (0, 0, 1/9)", "equivalent_wavevectors": 2, "frequency_cm-1": 31, "speed_km_per_s": 5.2, "lifetime_ps": 18, "percent_of_heat": 1.8}, {"branch": 3, "at": "q = (1/9, 1/9, 0)", "equivalent_wavevectors": 2, "frequency_cm-1": 41, "speed_km_per_s": 5.2, "lifetime_ps": 15, "percent_of_heat": 1.6}, {"branch": 2, "at": "q = (1/9, 0, 0)", "equivalent_wavevectors": 2, "frequency_cm-1": 21, "speed_km_per_s": 2.8, "lifetime_ps": 46, "percent_of_heat": 1.5}, {"branch": 3, "at": "q = (1/9, 1/9, 1/9)", "equivalent_wavevectors": 2, "frequency_cm-1": 40, "speed_km_per_s": 4.9, "lifetime_ps": 14, "percent_of_heat": 1.4}], "heat_capacity_weighted_anharmonic_linewidth_percent_of_frequency": 3.3, "cubic_forces_at_classical_thermal_displacements_percent_of_harmonic": 15, "four_phonon_percent_of_heat_carrying_phonons_scattering": 9, "tunnelling_percent_of_conductivity": 12}, "structure": {"cell": {"a": 5.725, "b": 5.878, "c": 6.563, "alpha": 73.29, "beta": 69.71, "gamma": 63.51}, "sites": [["Ca", "2i", 0.0854, 0.195, 0.1843], ["Ca", "2i", 0.3549, 0.5631, 0.279], ["W", "2i", 0.3395, 0.0656, 0.6982], ["N", "2i", 0.0691, 0.3751, 0.7693], ["N", "2i", 0.3168, 0.8863, 0.4863], ["N", "2i", 0.4191, 0.82, 0.9334]], "relaxed_in": "r²SCAN", "starting_structure": "a guess, made by putting other elements into another crystal's structure, and relaxing or resizing it with learned potentials"}, "ground_state": {"method": "r²SCAN", "program": "dft", "energy_above_hull_meV_per_atom": 99, "magnetic_order": "none"}, "notes_on_the_results": {"notes": ["The direction of the lowest principal value lies 37° from a.", "The conductivity would be 9% higher without four-phonon scattering, and 1% lower in the relaxation-time approximation.", "Our own correction for the longest sound waves, which phono3py's mesh samples poorly, gives 12% of the conductivity.", "The grains' walls are taken to scatter every phonon. The conductivity in grains includes 0.37 W/(m K) of tunnelling, which was calculated again with the walls' scattering added to the modes' widths. The values by axis within one grain include tunnelling.", "Tunnelling isn't calculated again for the mean values without four-phonon scattering and with one isotope of each element, but is held at 0.37 W/(m K).", "By the fitted force constants, the lowest optical mode at Γ is 92 cm⁻¹, with 66% of its kinetic energy on W, 19% on Ca (12% on Ca1) and 16% on N; and the lowest mode of the waves that double the cell, at q = (1/2, 1/2, 0), is 30 cm⁻¹, moving the atoms mostly along c, with 59% of its kinetic energy on W, 21% on N (13% on N1) and 20% on Ca (13% on Ca1). Under 40 cm⁻¹ the fit can be off by tens of cm⁻¹, and can hide a weak instability. A mode can be low because its atoms are heavy, so these shares needn't show which atom is held most loosely.", "A separate calculation of its harmonic spectrum, by frozen waves, found no imaginary mode at its own wavevectors."]}, "run_times": {"this_property": ["Drawing of randomly displaced supercells: 2 s on 4 vCPUs (AMD EPYC).", "r²SCAN single point, 118 runs: from 6 s (60 atoms, 6 k-points) to 50 s (60 atoms, 2×2×2 k-mesh) on 16 vCPUs, summing to 31 min.", "r²SCAN single point, 28 runs (36 atoms): from 24 s (9 k-points) to 49 s (12 k-points) on 4 vCPUs (Intel Xeon), summing to 18 min.", "r²SCAN DFPT permittivity and Born charges with their ground state (12 atoms, 144 k-points, further k-points of its own for the field's response): 34 s on 16 vCPUs (Intel Xeon).", "phono3py and FourPhonon, phonon Boltzmann transport with three-phonon scattering and randomly sampled four-phonon processes, after a fit of force constants to given forces (12 atoms, 729 three-phonon q-points): 11 min on 16 vCPUs (AMD EPYC).", "Together these used 13 vCPU-hours."]}}